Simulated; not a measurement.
{"property": "how strain changes a point defect's energies", "host": "monoclinic HfO2", "formula": "HfO2", "defect": "Sc on a site of Hf paired with W on a site of Hf", "symbol": "Sc_Hf–W_Hf", "method": "Plane-wave PAW DFT, in a supercell of 144 sites with one k-point away from Γ, Gaussian smearing of 0.01 eV and no symmetry, at 0 K and without vibrations, dispersion or spin–orbit coupling. Each charge starts from its own lowest site, structure and spin, which a search of many sites, rebonded shapes and random moves had found in r²SCAN and HSE06, without strain and with an older build. HSE06 relaxed the atoms to 0.005 eV/Å without strain, and to 0.01 at each strain of the series. DD-r²SCAN and r²SCAN each moved the atoms again, without strain. Each method has its own lattice and elastic constants, and its cutoff's middle is 510 eV in HSE06, 570 eV in DD-r²SCAN and 570 eV in r²SCAN. DD-r²SCAN is a dielectric-dependent global hybrid on r²SCAN, whose 22.0% of exact exchange is the inverse of r²SCAN's optical permittivity. Each relaxed cell was searched for lower electronic states, with an open shell's net spin held. A strained one starts from the unstrained structure and magnetic order, so another form may come lower under strain. Dipoles come from the stress less the perfect supercell's, averaged over the defect's own symmetry. Charged formation energies have Kumagai and Oba's correction, with r²SCAN's static permittivity and its slope in the strain. Their dipoles take the band edge's own slope, in place of the program's estimated offset.", "known_error": "Against measurements, and as a share of their mean size, HSE06 missed the volumes of 12 dopants in Si, Ge, GaAs and diamond by 20% on average, the pressure shifts of 16 levels in Si, Ge, GaAs and InP by 19%, and the traceless dipoles of 6 defects in Si and diamond by 26%, with every clear sign right. Most of those levels' shifts are largely the band's own. No other host was checked, and so no oxide or nitride.", "definitions": "Strain and stress are positive in tension. The conventional cell's a lies along x and its b in the plane of x and y, and tensors are listed as xx, yy, zz, yz, xz and xy. The elastic dipole is minus the formation energy's slope in the strain, with the atoms' chemical potentials fixed. The relaxation volume is that energy's slope in the pressure, where 1 Å³ is 6.24 meV/GPa. It's the crystal's change of volume at a fixed number of sites. An atom's listed neighbours are only its nearest, and may leave out bonds that are over about a tenth longer. A charged defect's values depend on where its electrons go, and have the Fermi level tied to the valence band's top unless they name the conduction band. Where a strain splits either edge, dipoles and slopes take its mean, while the series takes the highest valence state and the lowest conduction one. Under biaxial strain the crystal is a film on the named plane with a free face, and under uniaxial stress a bar along the named direction with free sides, both by linear elasticity. The values hold only for the printed form and its copies under the host's symmetry. Any form on an unlike site or along an unlike bond wasn't strained, though it can lie close in energy and have slopes of the other sign.", "notes": ["By the search it can also take the charge -2 and +2, at which it wasn't strained.", "All the methods share a supercell and k-point that needn't have the host's symmetry. Where an unpaired electron has nearly equal orbitals to choose from, that can pick one or turn the dipole."], "host_crystal": {"space_group": "P2_1/c", "a_b_c_Å": {"HSE06": [5.127, 5.174, 5.302], "DD-r²SCAN": [5.102, 5.164, 5.274], "r²SCAN": [5.113, 5.182, 5.295]}, "β_in_HSE06_degrees": 99.6, "volume_per_atom_Å3": {"HSE06": 11.56, "DD-r²SCAN": 11.42, "r²SCAN": 11.53}, "bulk_modulus_GPa": {"HSE06": 209, "DD-r²SCAN": 202, "r²SCAN": 195}, "elastic_constants_in_HSE06_GPa": {"C11": 358, "C12": 180, "C13": 107, "C15": 45, "C22": 421, "C23": 174, "C25": -9, "C33": 305, "C35": 2, "C44": 97, "C46": -11, "C55": 101, "C66": 141}, "band_gap_eV": {"HSE06": 5.72, "DD-r²SCAN": 6.59, "r²SCAN": 4.59}, "gap_under_pressure_meV_per_GPa": {"HSE06": 0.4, "DD-r²SCAN": 7.8, "r²SCAN": 5.4}, "dipole_to_add_per_unit_charge_for_the_conduction_band_in_HSE06_eV": [0.9, 1.7, -2.1, 0.0, -2.7, 0.0]}, "states": [{"charge": 1, "net_spin_μB": 0, "structure_in_HSE06": {"point_group_within_0.1_Å": "1", "in_words": "One Sc has 7 O at 2.04 to 2.30 Å, and lies on a site of Hf, which in the perfect crystal has 7 neighbours at a mean 2.15 Å. One W has 7 O at 1.84 to 2.22 Å, and lies on a site of Hf, which in the perfect crystal has 7 neighbours at a mean 2.15 Å.", "nearest_atoms_Å": ["Sc -1.21 0.23 -1.10", "W 1.20 -0.22 1.10", "O -0.28 0.85 0.90", "O 0.12 -1.58 1.76", "O 0.59 -0.79 -0.67", "O 1.86 1.15 2.38", "O 2.74 -1.23 0.24", "O -0.04 1.74 -1.79", "O -1.87 -1.24 -2.50", "O -2.69 1.36 -0.05", "O 2.31 -1.20 2.70", "O 2.30 1.30 -0.09", "O -2.30 -1.32 0.14", "O -2.38 1.31 -2.73"]}, "Bader_charges_and_volumes_in_HSE06": "Sc +2.19 e and 8.3 Å³; W +3.22 e and 8.7 Å³; the perfect host's Hf +2.77 e and 9.8 Å³; the perfect host's O -1.39 e and 12.5 Å³", "elastic_dipole_eV": {"HSE06": [-9.9, -7.5, -4.8, -1.1, 0.2, -1.6], "DD-r²SCAN": [-10.7, -8.0, -6.1, -1.0, 0.3, -1.6], "r²SCAN": [-9.5, -7.0, -5.3, -1.0, 0.3, -1.5]}, "relaxation_volume_Å3": {"HSE06": -5.6, "DD-r²SCAN": -6.5, "r²SCAN": -5.9}, "relaxation_volume_with_the_Fermi_level_at_the_conduction_band_Å3": {"HSE06": -5.5, "DD-r²SCAN": -5.2, "r²SCAN": -5.1}, "slopes_of_the_formation_energy": {"meV_per_%_of_biaxial_strain": {"(0 0 1)": {"HSE06": 131, "DD-r²SCAN": 129, "r²SCAN": 115}}, "meV_per_%_of_strain_under_uniaxial_stress": {"[1 0 0]": {"HSE06": 65, "DD-r²SCAN": 72, "r²SCAN": 64}}}}, {"charge": 0, "net_spin_μB": 1, "structure_in_HSE06": {"point_group_within_0.04_Å": "1", "in_words": "One Sc has 7 O at 2.04 to 2.31 Å, and lies on a site of Hf, which in the perfect crystal has 7 neighbours at a mean 2.15 Å. One W has 7 O at 1.90 to 2.21 Å, and lies on a site of Hf, which in the perfect crystal has 7 neighbours at a mean 2.15 Å. The largest moments, in μB, are 0.77 on W.", "nearest_atoms_Å": ["Sc -1.21 0.23 -1.08", "W 1.20 -0.22 1.07", "O -0.31 0.92 0.87", "O 0.11 -1.63 1.79", "O 0.54 -0.85 -0.69", "O -0.04 1.74 -1.81", "O 2.76 -1.26 0.18", "O 1.84 1.25 2.47", "O -1.88 -1.24 -2.51", "O -2.73 1.36 -0.06", "O 2.33 -1.20 2.69", "O 2.30 1.31 -0.09", "O -2.32 -1.32 0.14", "O -2.39 1.31 -2.74"]}, "Bader_charges_and_volumes_in_HSE06": "Sc +2.19 e and 8.3 Å³; W +2.87 e and 9.9 Å³", "elastic_dipole_eV": {"HSE06": [-6.8, -7.6, -5.3, 0.0, -0.7, -1.2], "DD-r²SCAN": [-6.6, -7.7, -4.7, 0.1, -0.8, -1.3], "r²SCAN": [-6.0, -6.9, -4.4, 0.0, -0.8, -1.2]}, "relaxation_volume_Å3": {"HSE06": -4.7, "DD-r²SCAN": -4.3, "r²SCAN": -4.1}, "slopes_of_the_formation_energy": {"meV_per_%_of_biaxial_strain": {"(0 0 1)": {"HSE06": 93, "DD-r²SCAN": 96, "r²SCAN": 85}}, "meV_per_%_of_strain_under_uniaxial_stress": {"[1 0 0]": {"HSE06": 29, "DD-r²SCAN": 28, "r²SCAN": 25}}}}, {"charge": -1, "net_spin_μB": 2, "structure_in_HSE06": {"point_group_within_0.04_Å": "1", "in_words": "One Sc has 7 O at 2.06 to 2.35 Å, and lies on a site of Hf, which in the perfect crystal has 7 neighbours at a mean 2.15 Å. One W has 7 O at 1.99 to 2.21 Å, and lies on a site of Hf, which in the perfect crystal has 7 neighbours at a mean 2.15 Å. The largest moments, in μB, are 1.52 on W.", "nearest_atoms_Å": ["Sc -1.23 0.21 -1.05", "W 1.22 -0.20 1.05", "O -0.44 0.88 0.85", "O 0.50 -0.89 -0.71", "O -0.07 1.72 -1.82", "O 0.02 -1.68 1.82", "O 2.81 -1.31 0.11", "O 1.84 1.27 2.51", "O -1.92 -1.25 -2.52", "O 2.28 1.32 -0.10", "O -2.81 1.34 -0.09", "O 2.32 -1.21 2.67", "O -2.38 -1.34 0.12", "O -2.42 1.30 -2.76"]}, "Bader_charges_and_volumes_in_HSE06": "Sc +2.18 e and 8.3 Å³; W +2.49 e and 11.2 Å³", "elastic_dipole_eV": {"HSE06": [-0.5, -5.6, -5.2, 0.8, -1.5, 0.1], "DD-r²SCAN": [0.6, -5.5, -3.4, 0.8, -1.8, 0.3], "r²SCAN": [0.5, -5.2, -3.5, 0.7, -1.8, 0.3]}, "relaxation_volume_Å3": {"HSE06": -2.4, "DD-r²SCAN": -1.1, "r²SCAN": -1.3}, "relaxation_volume_with_the_Fermi_level_at_the_conduction_band_Å3": {"HSE06": -2.4, "DD-r²SCAN": -2.3, "r²SCAN": -2.2}, "slopes_of_the_formation_energy": {"meV_per_%_of_biaxial_strain": {"(0 0 1)": {"HSE06": 7, "DD-r²SCAN": 11, "r²SCAN": 8}}, "meV_per_%_of_strain_under_uniaxial_stress": {"[1 0 0]": {"HSE06": -31, "DD-r²SCAN": -40, "r²SCAN": -37}}}}], "levels": [{"transition": "(+1/0)", "above_the_valence_band_eV": {"HSE06": 3.04, "DD-r²SCAN": 3.39, "r²SCAN": 2.45}, "growth_of_its_distance_from_the_valence_band_meV_per_GPa": {"HSE06": 5, "DD-r²SCAN": 14, "r²SCAN": 11}, "growth_of_its_distance_from_the_conduction_band_meV_per_GPa": {"HSE06": -5, "DD-r²SCAN": -6, "r²SCAN": -6}}, {"transition": "(0/-1)", "above_the_valence_band_eV": {"HSE06": 3.72, "DD-r²SCAN": 4.06, "r²SCAN": 3.04}, "growth_of_its_distance_from_the_valence_band_meV_per_GPa": {"HSE06": 15, "DD-r²SCAN": 20, "r²SCAN": 18}, "growth_of_its_distance_from_the_conduction_band_meV_per_GPa": {"HSE06": -14, "DD-r²SCAN": -13, "r²SCAN": -12}}], "agreement_of_the_methods": "Each of the defect's volumes and slopes has 3 methods. Of the 15 that aren't close to zero, they agree on every sign, and their range is a median 14% of the largest size. They agree on the order of the charges' volumes.", "series_in_HSE06": {"hydrostatic_pressure": {"volume_change_%": [-1.5, 0.0, 1.5], "pressure_GPa": [3.05, 0.0, -3.16], "band_gap_eV": [5.732, 5.718, 5.723], "charge_+1": {"change_in_formation_energy_meV": [-120, 0, 94], "the_same_at_the_conduction_band_meV": [-106, 0, 98], "mean_distance_from_Sc_to_its_6_nearest_O_Å": [2.147, 2.161, 2.176], "mean_distance_from_W_to_its_5_nearest_O_Å": [1.938, 1.936, 1.933]}, "charge_0": {"change_in_formation_energy_meV": [-89, 0, 92], "mean_distance_from_Sc_to_its_6_nearest_O_Å": [2.149, 2.159, 2.171], "mean_distance_from_W_to_its_5_nearest_O_Å": [1.998, 2.001, 2.004]}, "charge_-1": {"change_in_formation_energy_meV": [-34, 0, 54], "mean_distance_from_Sc_to_its_6_nearest_O_Å": [2.143, 2.153, 2.164], "mean_distance_from_W_to_its_7_nearest_O_Å": [2.102, 2.111, 2.12]}, "(+1/0)_above_the_valence_band_eV": [3.074, 3.043, 3.041], "(0/-1)_above_the_valence_band_eV": [3.773, 3.718, 3.68]}, "biaxial_strain_on_(0 0 1)": {"strain_%": [-2.0, -1.0, 0.0, 1.0, 2.0], "stress_GPa": [-8.91, -4.41, 0.0, 4.24, 8.28], "volume_change_per_unit_strain": 1.08, "band_gap_eV": [5.882, 5.782, 5.718, 5.67, 5.63], "rise_of_the_valence_top_beyond_its_mean_slope_meV": [-37, -8, 0, -7, -28], "charge_+1": {"change_in_formation_energy_meV": [-340, -149, 0, 113, 190], "the_same_at_the_conduction_band_meV": [-176, -85, 0, 65, 101], "mean_distance_from_Sc_to_its_6_nearest_O_Å": [2.143, 2.151, 2.161, 2.171, 2.183], "mean_distance_from_W_to_its_5_nearest_O_Å": [1.92, 1.929, 1.936, 1.942, 1.947]}, "charge_0": {"change_in_formation_energy_meV": [-211, -100, 0, 87, 160], "mean_distance_from_Sc_to_its_6_nearest_O_Å": [2.134, 2.147, 2.159, 2.172, 2.185], "mean_distance_from_W_to_its_5_nearest_O_Å": [1.983, 1.992, 2.001, 2.009, 2.017]}, "charge_-1": {"change_in_formation_energy_meV": [-9, -8, 0, 8, 17], "mean_distance_from_Sc_to_its_6_nearest_O_Å": [2.127, 2.14, 2.153, 2.166, 2.179], "mean_distance_from_W_to_its_7_nearest_O_Å": [2.096, 2.103, 2.111, 2.118, 2.126]}, "(+1/0)_above_the_valence_band_eV": [3.171, 3.092, 3.043, 3.016, 3.013], "(0/-1)_above_the_valence_band_eV": [3.92, 3.81, 3.718, 3.64, 3.575]}, "uniaxial_stress_along_[1 0 0]": {"strain_%": [-1.0, 0.0, 1.0], "stress_GPa": [-2.48, 0.0, 2.59], "volume_change_per_unit_strain": 0.49, "band_gap_eV": [5.737, 5.718, 5.7], "charge_+1": {"change_in_formation_energy_meV": [-66, 0, 63], "the_same_at_the_conduction_band_meV": [-47, 0, 44], "mean_distance_from_Sc_to_its_6_nearest_O_Å": [2.156, 2.161, 2.166], "mean_distance_from_W_to_its_5_nearest_O_Å": [1.936, 1.936, 1.937]}, "charge_0": {"change_in_formation_energy_meV": [-28, 0, 29], "mean_distance_from_Sc_to_its_6_nearest_O_Å": [2.157, 2.159, 2.162], "mean_distance_from_W_to_its_5_nearest_O_Å": [2.0, 2.001, 2.003]}, "charge_-1": {"change_in_formation_energy_meV": [32, 0, -30], "mean_distance_from_Sc_to_its_6_nearest_O_Å": [2.15, 2.153, 2.156], "mean_distance_from_W_to_its_7_nearest_O_Å": [2.109, 2.111, 2.113]}, "(+1/0)_above_the_valence_band_eV": [3.081, 3.043, 3.01], "(0/-1)_above_the_valence_band_eV": [3.778, 3.718, 3.658]}}, "run_times": ["HSE06 relaxation and search for lower states of the perfect supercell, in the DFT code (144 atoms): 42 s on one H200.", "HSE06 relaxation and search for lower states, in the DFT code, 3 runs (144 atoms): 45 to 63 s each on one H100.", "HSE06 relaxations and searches for lower states under strain of the perfect supercell, in the DFT code, 2 runs (144 atoms): 76 to 92 s each on one H200.", "HSE06 relaxations and searches for lower states under strain of the perfect supercell, in the DFT code (144 atoms): 138 s on one H100.", "HSE06 relaxations and searches for lower states under strain, in the DFT code, 3 runs (144 atoms): 248 to 427 s each on one H100.", "DD-r²SCAN relaxation and search for lower states of the perfect supercell, in the DFT code (144 atoms): 56 s on one H200.", "DD-r²SCAN relaxation and search for lower states, in the DFT code, 3 runs (144 atoms): 53 to 85 s each on one H100.", "r²SCAN relaxation and search for lower states of the perfect supercell, in the DFT code (144 atoms): 178 s on 16 vCPUs (AMD EPYC).", "r²SCAN relaxation and search for lower states, in the DFT code, 3 runs (144 atoms): 241 to 395 s each on 16 vCPUs (AMD EPYC 9755, Intel Xeon 6975P-C)."]}